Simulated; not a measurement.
{"formula": "ScTiNiSi2", "space_group": "C2/m", "property": "Bader charges", "method": {"name": "r²SCAN, with Bader's analysis of the density", "program": "our DFT code", "known_error": "In our tests on over 100 crystals, our DFT code's and VASP's mean charges of an element differed by 0.01 e in the median, and by about 0.3 e at most, in perchlorates, where our DFT code's match a calculation with all the electrons."}, "notes": ["Sites are numbered by element in the order of the structure's list, and are given only where an element's atoms differ by 0.05 e or more.", "A Bader charge is not an oxidation state: in a salt it's usually smaller, and in an alloy it also counts how the atoms share the space.", "Our own script averages the atoms' charges, and gives any maximum of the density on a bond between two like atoms of a non-metal or metalloid to those atoms.", "Electrons between the atoms, as in an electride, count as an atom's unless the density has a maximum there."], "structure": {"cell": {"a": 9.378, "b": 3.916, "c": 9.22, "beta": 118.48}, "sites": [["Sc", "4i", 0.0041, 0, 0.1789], ["Ti", "4i", 0.1781, 0, 0.5968], ["Ni", "4i", 0.2815, 0, 0.1486], ["Si", "4i", 0.3498, 0, 0.9295], ["Si", "4i", 0.4725, 0, 0.6138]], "relaxed_in": "r²SCAN", "starting_structure": "a guess, made by putting other elements into a known structure and scaling its cell"}, "values": {"mean_charges_e": {"Sc": 1.55, "Ti": 1.28, "Ni": -0.96, "Si": -0.93}, "charges_of_unlike_sites_e": {"Si1": -0.53, "Si2": -1.34}, "mean_basin_volumes_Å3": {"Sc": 10.3, "Ti": 11.6, "Ni": 15.1, "Si": 18.7}}, "ground_state": {"method": "r²SCAN", "program": "our DFT code", "energy_above_hull_meV_per_atom": 30, "magnetic_order": "none"}, "run_times": {"this_property": ["Our DFT code, r²SCAN single point with Bader charges (10 atoms, 720 k-points): 20 s on 16 vCPUs (AMD EPYC)."]}}